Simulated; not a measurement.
{"series": "Reactions of HfCl4 in the gas: abstraction at Hf–Cl", "what_changes": "the other molecule", "about": "These values are gathered from the members' own records, and the series may have further members that aren't given here. A pair of members is compared in the methods that have both. The methods disagree on it if two put it in opposite orders, each by more than any stated margin, and it's otherwise too close to tell if one is within that margin. Signs are counted likewise. A percentage is null where the mean size is within the margin. Agreement between methods doesn't show that they're right.", "quantities": [{"quantity": "the reaction's enthalpy at 298 K, in kJ/mol", "methods_and_checks": ["Single points in def2-TZVPD in PySCF, on ωB97X-D3(BJ) structures (or in a few cases ωB97X-V's) that the learned potential OrbMol-v2 proposed, with harmonic thermal terms. Each is one reaction of free molecules in the gas, which was listed by rule, and the pair may react faster in another way. Against measurements on small molecules, ωB97M-V missed three of our five marks. Its reaction enthalpies are off by 7 kJ/mol on average (8%) in 27 cases with no transition metal, which passed, and by 20 (24%) in 14 with one, which missed. Its 16 rates of abstraction are off threefold on average, which passed. Its 12 other rates are off twentyfold, and their changes between like cases by 106%, which missed. The worst are its only two of transition metals: Ti(NMe2)4 with NH3 is ten million times too slow, for no known reason, and Fe(CO)4 with H2, which changes spin, 20,000 times too fast. Its 20 activation energies are off by 7 kJ/mol (42%), which missed. In that order CCSD(T), which lacks that Ti case, is off by 6%, 16%, elevenfold, eightfold and 21%. Four more cases have no calculated rate. Nearly all the rates are of silanes and germanes, and none is of Mo, W, Ru, Rh or Ir, nor of an exchange between centres, a silylation, an addition to an oxo or a transfer of O."], "members": [{"member": "HfCl4 + CH3 → HfCl3 + CH3Cl", "note": "Its own record has doubts.", "ωB97M-V": 142.8, "PW6B95-D3(BJ)": 144.0, "PBE0-D3(BJ)": 143.6, "r²SCAN-D4": 162.7}, {"member": "HfCl4 + GeH3 → HfCl3 + GeH3Cl", "note": "Its own record has doubts.", "ωB97M-V": 89.6, "PW6B95-D3(BJ)": 89.7, "PBE0-D3(BJ)": 89.3, "r²SCAN-D4": 96.7}, {"member": "HfCl4 + H → HfCl3 + HCl", "note": "Its own record has doubts.", "ωB97M-V": 66.4, "PW6B95-D3(BJ)": 70.0, "PBE0-D3(BJ)": 71.6, "r²SCAN-D4": 71.6}, {"member": "HfCl4 + SiCl3 → HfCl3 + SiCl4", "note": "Its own record has doubts.", "ωB97M-V": 33.5, "PW6B95-D3(BJ)": 48.7, "PBE0-D3(BJ)": 48.0, "r²SCAN-D4": 54.5}, {"member": "HfCl4 + SiH3 → HfCl3 + SiH3Cl", "note": "Its own record has doubts.", "ωB97M-V": 36.0, "PW6B95-D3(BJ)": 44.1, "PBE0-D3(BJ)": 47.4, "r²SCAN-D4": 54.3}], "agreement": {"margin": 4.0, "all methods": {"on_each_member's_sign": {"agree": 5, "disagree": 0}, "on_each_pair's_order": {"agree": 9, "disagree": 0, "too_close_to_tell": 1}}, "PW6B95-D3(BJ) against ωB97M-V": {"on_each_member's_sign": {"agree": 5, "disagree": 0}, "on_each_pair's_order": {"agree": 9, "disagree": 0, "too_close_to_tell": 1}, "mean_difference": 5.64, "mean_absolute_difference_as_percent_of_the_mean_size": 7.7, "mean_absolute_difference_in_changes_between_members_as_percent_of_their_mean_size": 13.6}, "PBE0-D3(BJ) against ωB97M-V": {"on_each_member's_sign": {"agree": 5, "disagree": 0}, "on_each_pair's_order": {"agree": 9, "disagree": 0, "too_close_to_tell": 1}, "mean_difference": 6.32, "mean_absolute_difference_as_percent_of_the_mean_size": 8.7, "mean_absolute_difference_in_changes_between_members_as_percent_of_their_mean_size": 14.8}, "r²SCAN-D4 against ωB97M-V": {"on_each_member's_sign": {"agree": 5, "disagree": 0}, "on_each_pair's_order": {"agree": 9, "disagree": 0, "too_close_to_tell": 1}, "mean_difference": 14.3, "mean_absolute_difference_as_percent_of_the_mean_size": 19.4, "mean_absolute_difference_in_changes_between_members_as_percent_of_their_mean_size": 16.3}}}, {"quantity": "the enthalpy of the fastest path's highest saddle over the free reactants at 298 K, in kJ/mol", "methods_and_checks": ["Single points in def2-TZVPD in PySCF, on ωB97X-D3(BJ) structures (or in a few cases ωB97X-V's) that the learned potential OrbMol-v2 proposed, with harmonic thermal terms. Each is one reaction of free molecules in the gas, which was listed by rule, and the pair may react faster in another way. Against measurements on small molecules, ωB97M-V missed three of our five marks. Its reaction enthalpies are off by 7 kJ/mol on average (8%) in 27 cases with no transition metal, which passed, and by 20 (24%) in 14 with one, which missed. Its 16 rates of abstraction are off threefold on average, which passed. Its 12 other rates are off twentyfold, and their changes between like cases by 106%, which missed. The worst are its only two of transition metals: Ti(NMe2)4 with NH3 is ten million times too slow, for no known reason, and Fe(CO)4 with H2, which changes spin, 20,000 times too fast. Its 20 activation energies are off by 7 kJ/mol (42%), which missed. In that order CCSD(T), which lacks that Ti case, is off by 6%, 16%, elevenfold, eightfold and 21%. Four more cases have no calculated rate. Nearly all the rates are of silanes and germanes, and none is of Mo, W, Ru, Rh or Ir, nor of an exchange between centres, a silylation, an addition to an oxo or a transfer of O."], "members": [{"member": "HfCl4 + CH3 → HfCl3 + CH3Cl", "note": "Its own record has doubts.", "ωB97M-V": 121.5, "PW6B95-D3(BJ)": 107.0, "PBE0-D3(BJ)": 102.8, "r²SCAN-D4": 109.5}, {"member": "HfCl4 + GeH3 → HfCl3 + GeH3Cl", "note": "Its own record has doubts.", "ωB97M-V": 64.0, "PW6B95-D3(BJ)": 64.0, "PBE0-D3(BJ)": 63.3, "r²SCAN-D4": 72.9}, {"member": "HfCl4 + H → HfCl3 + HCl", "note": "Its own record has doubts.", "ωB97M-V": 70.0, "PW6B95-D3(BJ)": 69.5, "PBE0-D3(BJ)": 67.3, "r²SCAN-D4": 63.0}, {"member": "HfCl4 + SiCl3 → HfCl3 + SiCl4", "note": "Its own record has doubts.", "ωB97M-V": 30.4, "PW6B95-D3(BJ)": 20.9, "PBE0-D3(BJ)": 21.2, "r²SCAN-D4": 27.6}, {"member": "HfCl4 + SiH3 → HfCl3 + SiH3Cl", "note": "Its own record has doubts.", "ωB97M-V": 20.2, "PW6B95-D3(BJ)": 27.5, "PBE0-D3(BJ)": 30.4, "r²SCAN-D4": 40.2}], "agreement": {"margin": 4.0, "all methods": {"on_each_member's_sign": {"agree": 5, "disagree": 0}, "on_each_pair's_order": {"agree": 8, "disagree": 2}}, "PW6B95-D3(BJ) against ωB97M-V": {"on_each_member's_sign": {"agree": 5, "disagree": 0}, "on_each_pair's_order": {"agree": 9, "disagree": 1}, "mean_difference": -3.44, "mean_absolute_difference_as_percent_of_the_mean_size": 10.4, "mean_absolute_difference_in_changes_between_members_as_percent_of_their_mean_size": 21.9}, "PBE0-D3(BJ) against ωB97M-V": {"on_each_member's_sign": {"agree": 5, "disagree": 0}, "on_each_pair's_order": {"agree": 8, "disagree": 1, "too_close_to_tell": 1}, "mean_difference": -4.22, "mean_absolute_difference_as_percent_of_the_mean_size": 13.6, "mean_absolute_difference_in_changes_between_members_as_percent_of_their_mean_size": 27.4}, "r²SCAN-D4 against ωB97M-V": {"on_each_member's_sign": {"agree": 5, "disagree": 0}, "on_each_pair's_order": {"agree": 8, "disagree": 2}, "mean_difference": 1.42, "mean_absolute_difference_as_percent_of_the_mean_size": 16.6, "mean_absolute_difference_in_changes_between_members_as_percent_of_their_mean_size": 33.0}}}]}